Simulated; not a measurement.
{"property": "energy of slip along a plane", "host": "TiAl", "host_structure": "L1₀", "slip": "slip by 1/6[1 1 -2] on (1 1 1)", "series": ["The slip by 1/6[1 1 -2] on (1 1 1) in L1₀ crystals", "Slip in L1₀ TiAl"], "definition": "It's the generalised stacking-fault energy: the excess over the perfect crystal, for each unit of area, as the crystal above a plane slips on that below. Its highest value is the unstable fault energy, and isn't a dislocation's Peierls barrier. On the straight path the atoms and the cell relax only along the normal. No atom relaxes along the vector, and the plane keeps its smallest cell, so a lower route may exist.", "method": "r²SCAN, with plane waves and PAW, in a leaning periodic cell of 20 atoms with no vacuum, and one slip plane in its 23 Å. The learned potential PET-MAD mapped 77 shifts, up to 0.6 Å to either side of the straight path. It found no route over 4% lower, and r²SCAN's top fell by under 2% when it was shaken and freed sideways. The plane waves faded out smoothly about a cutoff of 360 eV, with Gaussian smearing of 0.2 eV, and energies are taken to zero width. It was relaxed on 12×7×1 k-points, and its energy is on 20×11×2. The DFT code's search for lower electronic states ran on each final structure, and included magnetic ones. PBEsol, RPBE and LDA repeated the highest points and the end as single points on r²SCAN's structures, at 330, 330 and 330 eV. The structures were scaled by 0.994 for PBEsol, 1.012 for RPBE and 0.984 for LDA, which brings the pure host to that functional's own volume. There is no spin–orbit coupling, and no vibration or temperature. Neighbours are listed out to 3.43 Å, or to 1.22 times the nearest one's distance if that is more.", "known_errors": "The energy of slip hasn't been checked against measurements. Cells half as long again moved six curves' tops by 0.3% on average. A search on a wider grid, with about four times the points, found no lower unbroken path for any of 20 curves drawn at random.", "geometry_r2SCAN": {"vector_in_the_printed_cells_ang": [0.0, -1.647, 0.0], "its_length_ang": 1.647, "gap_between_the_atomic_planes_ang": 2.312}, "straight_path": {"highest_energy_mJ_per_m2": {"r2SCAN": 361, "PBEsol": 338, "RPBE": 317, "LDA": 346}, "agreement": "The methods agree on the sign. They span 44, or 13% of their mean size.", "its_share_of_the_vector": 0.64, "steepest_slope_r2SCAN_GPa": 5.29, "curve_r2SCAN": {"share_of_the_vector": [0.1, 0.2, 0.3, 0.4, 0.5, 0.6, 0.64, 0.7, 0.8, 0.9, 1.0], "energy_mJ_per_m2": [32.0, 106, 192, 271, 329, 359, 361, 354, 318, 260, 210], "restoring_stress_GPa": [3.49, 5.08, 5.18, 4.31, 2.77, 0.8, -0.05, -1.33, -3.12, -3.75, -2.21], "expansion_along_the_normal_ang": [0.01, 0.04, 0.06, 0.08, 0.09, 0.08, 0.07, 0.06, 0.04, 0.01, -0.02], "shortest_distance_across_the_plane_ang": ["Al–Ti 2.81", "Ti–Al 2.80", "Ti–Al 2.80", "Ti–Al 2.80", "Al–Ti 2.81", "Al–Ti 2.81", "Al–Ti 2.81", "Al–Ti 2.81", "Ti–Al 2.81", "Ti–Al 2.81", "Ti–Al 2.83"]}, "at_the_highest_point_r2SCAN": {"on_the_coarser_mesh_mJ_per_m2": 347, "nearest_inequivalent_atoms": [{"element": "Ti", "height_ang": -3.5, "neighbours_ang": "1 Ti at 2.789, 2 Ti at 2.812, 2 Al at 2.818, 2 Al at 2.828, 4 Al at 2.843, 1 Ti at 2.846", "bader_charge_e": 0.74}, {"element": "Al", "height_ang": -3.45, "neighbours_ang": "1 Al at 2.753, 2 Al at 2.812, 1 Al at 2.834, 6 Ti at 2.842, 2 Ti at 2.854", "bader_charge_e": -0.67}, {"element": "Al", "height_ang": -1.21, "neighbours_ang": "1 Al at 2.753, 2 Al at 2.812, 2 Ti at 2.813, 2 Ti at 2.818, 4 Ti at 2.843, 1 Al at 3.388", "bader_charge_e": -0.84}, {"element": "Ti", "height_ang": -1.14, "neighbours_ang": "2 Ti at 2.812, 2 Al at 2.813, 6 Al at 2.842, 1 Ti at 2.846, 1 Ti at 3.285", "bader_charge_e": 0.77}, {"element": "Ti", "height_ang": 1.21, "neighbours_ang": "2 Ti at 2.812, 2 Al at 2.813, 6 Al at 2.842, 1 Ti at 2.846, 1 Ti at 3.285", "bader_charge_e": 0.77}, {"element": "Al", "height_ang": 1.29, "neighbours_ang": "1 Al at 2.753, 2 Al at 2.812, 2 Ti at 2.813, 2 Ti at 2.818, 4 Ti at 2.843, 1 Al at 3.388", "bader_charge_e": -0.83}], "cell_ang": [[2.812, 0.0, 0.0], [0.0, 4.941, 0.0], [0.0, -2.239, 23.197]], "atoms_ang": ["Ti 0.000 3.340 1.118", "Al 1.406 0.870 1.119", "Ti 0.000 1.739 3.427", "Al 1.406 4.210 3.431", "Ti 0.000 0.139 5.746", "Al 1.406 2.609 5.734", "Ti 0.000 3.479 8.029", "Al 1.406 1.008 8.072", "Ti 0.000 1.878 10.382", "Al 1.406 -0.592 10.312", "Ti 0.000 -0.777 12.741", "Al 1.406 1.694 12.811", "Ti 0.000 2.563 15.094", "Al 1.406 0.093 15.051", "Ti 0.000 0.963 17.377", "Al 1.406 -1.508 17.389", "Ti 0.000 -0.638 19.696", "Al 1.406 1.832 19.691", "Ti 0.000 2.702 22.005", "Al 1.406 0.232 22.004"]}}, "straight_path's_end": "It still bears a restoring stress of −2.2 GPa in r²SCAN, so it isn't at a minimum, and its energy would fall if it relaxed along the vector.", "energy_at_the_straight_path's_end_mJ_per_m2": {"r2SCAN": 210, "PBEsol": 181, "RPBE": 185, "LDA": 184}, "perfect_crystal_r2SCAN": {"space_group": "P4/mmm (123)", "unstrained_cell_to_which_the_indices_refer": {"a_ang": 3.977, "b_ang": 3.977, "c_ang": 4.062, "alpha": 90.0, "beta": 90.0, "gamma": 90.0}, "bulk_modulus_at_fixed_shape_and_sites_GPa": 121, "atoms": [{"element": "Ti", "neighbours_ang": "4 Ti at 2.812, 8 Al at 2.843", "bader_charge_e": 0.76}, {"element": "Al", "neighbours_ang": "4 Al at 2.812, 8 Ti at 2.843", "bader_charge_e": -0.76}]}, "notes_on_the_results": {"doubts": ["For 11 of the structures r²SCAN's search found a state with moments on most atoms of an element, of up to 0.6 μB, and up to 1.4 meV an atom lower. The host isn't a magnet, so that was taken as the functional's error, and the state without spin is given."]}, "run_times": ["r²SCAN relaxation of the perfect crystal, in the DFT code (2 atoms): 26 s on 8 vCPUs (AMD EPYC).", "a search of paths of slip on the learned potential PET-MAD (12 atoms): 27 s on 16 vCPUs (AMD EPYC).", "r²SCAN single points of the perfect crystal, in the DFT code (20 atoms): 205 s on 8 vCPUs (AMD EPYC).", "r²SCAN relaxations and single points along a slip, in the DFT code, 3 runs (20 atoms): 387 to 3,758 s each on 16 vCPUs (AMD EPYC).", "PBEsol search for the perfect crystal's volume, in the DFT code (2 atoms): 9 s on 8 vCPUs (AMD EPYC).", "PBEsol single points on r²SCAN's structures, in the DFT code (20 atoms): 58 s on 16 vCPUs (AMD EPYC).", "RPBE search for the perfect crystal's volume, in the DFT code (2 atoms): 12 s on 8 vCPUs (AMD EPYC).", "RPBE single points on r²SCAN's structures, in the DFT code (20 atoms): 84 s on 16 vCPUs (AMD EPYC).", "LDA search for the perfect crystal's volume, in the DFT code (2 atoms): 6 s on 8 vCPUs (AMD EPYC).", "LDA single points on r²SCAN's structures, in the DFT code (20 atoms): 52 s on 16 vCPUs (AMD EPYC)."]}